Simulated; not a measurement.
{"formula": "AlTi2V2S8", "space_group": "Imm2", "property": "Bader charges", "method": {"name": "r²SCAN, with Bader's analysis of the density", "program": "our DFT code", "known_error": "In our tests on over 100 crystals, our DFT code's and VASP's mean charges of an element differed by 0.01 e in the median, and by about 0.3 e at most, in perchlorates, where our DFT code's match a calculation with all the electrons."}, "notes": ["Sites are numbered by element in the order of the structure's list, and are given only where an element's atoms differ by 0.05 e or more.", "A Bader charge is not an oxidation state: in a salt it's usually smaller, and in an alloy it also counts how the atoms share the space.", "Our own script averages the atoms' charges, and gives any maximum of the density on a bond between two like atoms of a non-metal or metalloid to those atoms.", "The remaining notes are on the crystal's structure and ground state.", "r²SCAN can choose the wrong magnetic order, or give one to a crystal that really has none."], "caution": "The crystal's structure or ground state is in some doubt; see the notes after the results.", "values": {"mean_charges_e": {"Al": 2.33, "Ti": 1.82, "V": 1.49, "S": -1.12}, "charges_of_unlike_sites_e": {"S1": -0.96, "S2": -1.28, "S3": -0.96, "S4": -1.27}, "mean_basin_volumes_Å3": {"Al": 5.5, "Ti": 9.0, "V": 9.8, "S": 25.1}}, "structure": {"cell": {"a": 6.974, "b": 7.026, "c": 9.964}, "sites": [["Al", "2a", 0, 0, 0], ["Ti", "4d", 0, 0.2284, 0.3862], ["V", "4c", 0.2193, 0, 0.6069], ["S", "4c", 0.2437, 0, 0.3674], ["S", "4c", 0.2578, 0, 0.8594], ["S", "4d", 0, 0.2557, 0.6175], ["S", "4d", 0, 0.271, 0.1255]], "relaxed_in": "r²SCAN", "starting_structure": "a guess, made by putting other elements into another crystal's structure, and relaxing or resizing it with learned potentials"}, "ground_state": {"method": "r²SCAN", "program": "our DFT code", "energy_above_hull_meV_per_atom": 0, "magnetic_order": "antiferromagnetic"}, "notes_on_the_results": {"notes": ["The remaining notes are on the crystal's structure and ground state.", "Calculated moments can open a gap as narrow as this crystal's in one that is really a metal, as r²SCAN's do in TaSe₂, though a real gap may also be wider."]}, "run_times": {"this_property": ["Our DFT code, r²SCAN single point with Bader charges (26 atoms, 192 k-points, spin-polarised): 1.9 min on 16 vCPUs (AMD EPYC)."]}}